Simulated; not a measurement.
{"series": "Adsorption of compounds of Ru on θ-TaN(0001), with a full layer of NH in the places of the next N", "what_changes": "the ligands", "about": "These values are gathered from the members' own records, and the series may have further members that aren't given here. A pair of members is compared in the methods that have both. The methods disagree on it if two put it in opposite orders, each by more than any stated margin, and it's otherwise too close to tell if one is within that margin. Signs are counted likewise. A percentage is null where the mean size is within the margin. Agreement between methods doesn't show that they're right.", "quantities": [{"quantity": "adsorption energy, in eV", "methods_and_checks": ["Plane-wave PAW DFT, with one adsorbate in a periodic slab's cell. A learned potential proposed the poses, r²SCAN+rVV10 relaxed the best, and the other functionals took its lowest structure, which they relaxed again on metals and left as it was elsewhere, so another form may be lower in them. Each value is for the lowest structure found in which the adsorbate stays whole, counted from the clean slab and the free adsorbate, and is negative for binding. A member that reacted in every start, or in effect in its lowest structure, is missing. Reactions weren't searched for and no barrier was calculated, so a member with no remark on a lower product may be only metastable too. Members can also differ in their cell, as each one's coverage shows, and unlike surfaces in their slab's thickness and in how fully they're ended."], "members": [{"member": "RuO4", "note": "1.1 per nm²; O bonded to the surface's Ta at 1.92 Å, hydrogen-bonded, with 3 Ta–N bonds of the slab opened; its class is unchecked against measurements", "r²SCAN+rVV10": -3.25, "rev-vdW-DF2": -2.29, "vdW-DF2": -3.62}, {"member": "RuCp2", "note": "1.1 per nm²; no bond to the surface; its class is unchecked against measurements", "r²SCAN+rVV10": -0.64, "rev-vdW-DF2": -0.51, "vdW-DF2": -0.52}, {"member": "Ru(EtCp)2", "note": "1.1 per nm²; no bond to the surface; without the slab its periodic images attract it by 0.13 eV in r²SCAN+rVV10; its class is unchecked against measurements", "r²SCAN+rVV10": -1.05, "rev-vdW-DF2": -0.89, "vdW-DF2": -0.95}], "agreement": {"margin": 0.05, "all methods": {"on_each_member's_sign": {"agree": 3, "disagree": 0}, "on_each_pair's_order": {"agree": 3, "disagree": 0}}, "rev-vdW-DF2 against r²SCAN+rVV10": {"on_each_member's_sign": {"agree": 3, "disagree": 0}, "on_each_pair's_order": {"agree": 3, "disagree": 0}, "mean_difference": 0.417, "mean_absolute_difference_as_percent_of_the_mean_size": 25.3, "mean_absolute_difference_in_changes_between_members_as_percent_of_their_mean_size": 31.8}, "vdW-DF2 against r²SCAN+rVV10": {"on_each_member's_sign": {"agree": 3, "disagree": 0}, "on_each_pair's_order": {"agree": 3, "disagree": 0}, "mean_difference": -0.05, "mean_absolute_difference_as_percent_of_the_mean_size": 11.9, "mean_absolute_difference_in_changes_between_members_as_percent_of_their_mean_size": 18.8}}}]}